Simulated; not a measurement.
{"formula": "TaSe4At", "space_group": "P-1", "property": "Bader charges", "method": {"name": "r²SCAN+rVV10, with Bader's analysis of the density", "program": "our DFT code", "known_error": "In our tests on over 100 crystals, our DFT code's and VASP's mean charges of an element differed by 0.01 e in the median, and by about 0.3 e at most, in perchlorates, where our DFT code's match a calculation with all the electrons."}, "notes": ["Sites are numbered by element in the order of the structure's list, and are given only where an element's atoms differ by 0.05 e or more.", "A Bader charge is not an oxidation state: in a salt it's usually smaller, and in an alloy it also counts how the atoms share the space.", "Our own script averages the atoms' charges, and gives any maximum of the density on a bond between two like atoms of a non-metal or metalloid to those atoms.", "Electrons between the atoms, as in an electride, count as an atom's unless the density has a maximum there.", "The values leave out spin–orbit coupling.", "The remaining notes are on the crystal's structure and ground state.", "Nearly all the compounds of At from which the hull is built are copies of like elements' compounds, so a missing competing phase is likelier than usual.", "Spin–orbit coupling, left out unless a result names it, is strong in At. In our r²SCAN tests it raised four astatides' formation energies by 0.2 eV per At atom, lowered KAtF₄'s by as much, and narrowed the astatides' gaps by up to 0.9 eV."], "caution": "The crystal's structure or ground state is in some doubt; see the notes after the results.", "values": {"mean_charges_e": {"Ta": 1.8, "Se": -0.41, "At": -0.15}, "charges_of_unlike_sites_e": {"Se1": -0.35, "Se2": -0.47, "Se3": -0.46, "Se4": -0.37}, "mean_basin_volumes_Å3": {"Ta": 12.7, "Se": 28.0, "At": 46.1}}, "structure": {"cell": {"a": 6.507, "b": 7.471, "c": 8.355, "alpha": 103.01, "beta": 112.78, "gamma": 102.08}, "sites": [["Ta", "2i", 0.249, 0.4981, 0.4992], ["Se", "2i", 0.0539, 0.7742, 0.4728], ["Se", "2i", 0.1826, 0.7026, 0.7662], ["Se", "2i", 0.3757, 0.1973, 0.3955], ["Se", "2i", 0.4098, 0.5968, 0.2729], ["At", "2i", 0.1501, 0.2323, 0.923]], "relaxed_in": "r²SCAN+rVV10", "starting_structure": "a guess, made by putting other elements into another crystal's structure, with its cell estimated from like compounds, by learned potentials and a fit to DFT's volumes"}, "ground_state": {"method": "r²SCAN+rVV10", "program": "our DFT code", "energy_above_hull_meV_per_atom": 34, "magnetic_order": "none"}, "notes_on_the_results": {"notes": ["The remaining notes are on the crystal's structure and ground state.", "The crystal's relaxation moved far from the starting structure.", "Spin–orbit coupling takes the ground state's density of states at the Fermi level from 0.24 to 0.41 per eV per atom."]}, "run_times": {"this_property": ["Our DFT code, r²SCAN+rVV10 single point with Bader charges (12 atoms, 288 k-points): 84 s on 16 vCPUs (Intel Xeon)."]}}